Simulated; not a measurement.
{"series": "Local modes of N_P–v_P(-1) across hosts", "what_changes": "the host", "about": "These values are gathered from the members' own records, and the series may have further members that aren't given here. A pair of members is compared in the methods that have both. The methods disagree on it if two put it in opposite orders, each by more than any stated margin, and it's otherwise too close to tell if one is within that margin. Signs are counted likewise. A percentage is null where the mean size is within the margin. Agreement between methods doesn't show that they're right.", "quantities": [{"quantity": "the harmonic wavenumber of the highest local vibrational mode of the defect's light atoms and their neighbours, in cm⁻¹", "methods_and_checks": ["Plane-wave PAW DFT in VASP, by finite displacements, in cells of 64 to 224 sites. Each method relaxes the defect itself, on one fixed lattice. A mode counts as local only outside the host's phonon bands, so a defect with none may still vibrate faster than one whose mode lies in a gap between them. Another method's value is for the mode that is highest in r²SCAN, though it may not be that method's own highest. It's r²SCAN's value times their ratio, which may be from a smaller cell or fewer k-points. A small v is a vacancy. For modes of heavier atoms, r²SCAN passed a check against 45 measured lines in semiconductors, with none in an oxide. It found no mode for one. Its harmonic values of the rest were 2.0% off on average and 9% at worst, and its changes between defects in one host were 8% off, with the right sign in 269 of the 270 that were over 3%. HSE06 was about 2% off, and PBEsol and RPBE 3 to 4% too low."], "members": [{"member": "zinc-blende GaP", "note": "In r²SCAN it lies 26% above the host's phonon bands. The light atom with the largest share is N (92%), which is nearest to Ga at 2.04 Å and Ga at 2.05 Å.", "r²SCAN": 501.0, "HSE06": 512.0, "PBEsol": 488.0, "RPBE": 487.0}, {"member": "zinc-blende InP", "note": "In r²SCAN it lies 34% above the host's phonon bands. The light atom with the largest share is N (95%), which is nearest to In at 2.23 Å and In at 2.25 Å.", "r²SCAN": 456.0, "HSE06": 457.0, "PBEsol": 447.0, "RPBE": 446.0}], "agreement": {"margin": 10.0, "all methods": {"on_each_member's_sign": {"agree": 2, "disagree": 0}, "on_each_pair's_order": {"agree": 1, "disagree": 0}}, "HSE06 against r²SCAN": {"on_each_member's_sign": {"agree": 2, "disagree": 0}, "on_each_pair's_order": {"agree": 1, "disagree": 0}, "mean_difference": 6.0, "mean_absolute_difference_as_percent_of_the_mean_size": 1.3, "mean_absolute_difference_in_changes_between_members_as_percent_of_their_mean_size": 22.2}, "PBEsol against r²SCAN": {"on_each_member's_sign": {"agree": 2, "disagree": 0}, "on_each_pair's_order": {"agree": 1, "disagree": 0}, "mean_difference": -11.0, "mean_absolute_difference_as_percent_of_the_mean_size": 2.3, "mean_absolute_difference_in_changes_between_members_as_percent_of_their_mean_size": 8.9}, "RPBE against r²SCAN": {"on_each_member's_sign": {"agree": 2, "disagree": 0}, "on_each_pair's_order": {"agree": 1, "disagree": 0}, "mean_difference": -12.0, "mean_absolute_difference_as_percent_of_the_mean_size": 2.5, "mean_absolute_difference_in_changes_between_members_as_percent_of_their_mean_size": 8.9}}}]}